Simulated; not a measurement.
{"material": "amorphous Ge₁₉Se₆₉.₇Te₁₁.₃", "family": "chalcogenide glasses", "design": {"Ge": 19, "As": 0, "Sb": 0, "Si": 0, "Ga": 0, "chalcogens": {"Se": 86, "Te": 14}}, "nominal_atomic_percent": {"Ge": 19, "Se": 69.66, "Te": 11.34}, "method": "One small cell of this glass, which a learned potential quenched from the melt. r²SCAN-D3 in the DFT code relaxed the atoms without spin, in a cell whose volume the potential had set, and HSE06 was run on the result. A gap lies between a cell's highest filled and lowest empty levels at Γ. The gap without tail states leaves about four orbitals per hundred atoms out of each band. The formation energy is from the elements' crystals, with no correction. The quench is many orders of magnitude faster than any real melt's, and the glass has no hydrogen or pores, so a deposited film may be denser or lighter. This composition may crystallise or unmix when it is really melted. In tests r²SCAN-D3 lowered the potential's resting cells by 20 to 75 meV/atom, so the potential's structures are approximate.", "check_against_measurements": "None of these values has been checked against measurements.", "atoms_in_the_cell": {"Ge": 15, "Se": 55, "Te": 9}, "shows_crystalline_order": false, "formation_energy_ev_per_atom": -0.075, "r2scan_gap_ev": 0.795, "r2scan_gap_without_tail_states_ev": 1.495, "hse06_gap_ev": 1.208, "hse06_gap_without_tail_states_ev": 2.028, "relaxation": {"converged": true, "steps": 21, "energy_change_ev": -2.812, "largest_force_left_ev_per_angstrom": 0.033}, "structure_from_the_learned_potential": {"cubic_cell_side_angstrom": 13.755, "positions_angstrom": {"Ge": [[3.74, 9.575, 10.071], [0.156, 5.51, 7.212], [4.971, 1.558, 11.439], [5.409, 7.023, 9.562], [7.495, 2.984, 5.308], [12.948, 4.663, 10.674], [10.694, 12.088, 7.024], [11.746, 5.768, 13.316], [10.554, 9.712, 4.07], [6.928, 4.722, 8.282], [6.115, 1.23, 8.106], [4.631, 10.117, 2.995], [11.421, 7.172, 6.316], [9.59, 2.235, 3.174], [6.355, 12.092, 10.752]], "Se": [[1.369, 12.627, 2.277], [6.267, 3.888, 0.044], [0.823, 1.693, 9.904], [4.033, 11.71, 11.091], [4.044, 1.284, 9.276], [2.992, 9.824, 4.709], [2.8, 2.131, 2.536], [0.744, 7.229, 1.541], [4.679, 12.453, 2.5], [7.736, 5.22, 6.116], [7.032, 0.4, 11.735], [9.421, 13.081, 8.793], [5.165, 3.926, 11.723], [0.295, 5.452, 3.029], [12.421, 2.556, 9.688], [2.511, 2.511, 0.245], [3.966, 9.126, 0.946], [13.567, 4.289, 12.944], [6.488, 6.197, 0.539], [4.089, 7.639, 11.421], [13.74, 7.682, 6.226], [1.096, 10.859, 12.928], [9.543, 1.754, 5.506], [11.218, 3.861, 2.546], [2.283, 5.508, 4.307], [5.285, 9.05, 8.334], [11.872, 12.969, 10.857], [12.889, 10.143, 4.132], [6.725, 9.24, 3.791], [9.934, 4.891, 0.84], [11.62, 4.886, 6.966], [1.521, 9.714, 9.209], [2.579, 13.535, 5.992], [10.188, 7.375, 4.306], [7.44, 3.185, 2.954], [7.82, 2.647, 8.981], [6.845, 12.932, 3.28], [0.961, 5.676, 9.459], [0.791, 1.031, 3.025], [3.488, 0.573, 13.051], [7.255, 10.258, 12.03], [9.249, 11.3, 5.323], [7.832, 13.511, 1.237], [1.661, 4.055, 6.05], [12.008, 10.375, 8.001], [5.472, 1.891, 5.923], [12.384, 7.814, 0.662], [4.588, 5.132, 8.371], [12.263, 13.717, 6.223], [7.663, 6.365, 9.86], [11.068, 6.062, 11.05], [9.837, 10.257, 1.851], [10.034, 0.283, 1.893], [10.832, 11.904, 12.705], [7.841, 8.948, 1.739]], "Te": [[4.105, 11.505, 6.325], [9.697, 9.971, 11.462], [0.54, 12.462, 7.137], [7.011, 12.393, 8.083], [0.533, 13.359, 11.567], [4.216, 6.689, 1.619], [12.769, 11.607, 2.048], [10.183, 8.583, 8.127], [0.228, 9.165, 11.348]]}}, "structure_relaxed_by_dft": {"cubic_cell_side_angstrom": 13.755, "positions_angstrom": {"Ge": [[3.84, 9.535, 9.864], [13.463, 5.558, 7.406], [4.963, 1.369, 11.3], [5.44, 6.98, 9.336], [7.34, 2.978, 5.125], [12.779, 5.01, 10.86], [10.886, 12.257, 7.087], [11.869, 5.679, 13.734], [10.516, 9.898, 4.156], [6.886, 4.686, 8.039], [6.073, 1.211, 7.93], [4.665, 9.987, 2.721], [11.252, 7.427, 6.515], [9.563, 2.21, 3.261], [6.602, 11.976, 10.644]], "Se": [[1.393, 12.222, 2.453], [6.299, 3.846, 13.62], [0.864, 2.371, 10.312], [4.35, 11.497, 11.155], [4.039, 1.151, 9.123], [2.919, 9.476, 4.292], [2.675, 1.731, 2.333], [0.926, 7.086, 2.014], [4.83, 12.395, 2.503], [7.512, 5.217, 5.83], [7.084, 0.309, 11.671], [9.455, 13.096, 8.897], [5.12, 3.701, 11.517], [1.455, 4.924, 2.768], [12.532, 3.025, 9.525], [2.685, 2.433, 0.113], [4.072, 9.067, 0.6], [13.684, 4.368, 12.963], [6.639, 6.111, 13.718], [4.087, 7.563, 11.175], [13.581, 7.486, 6.02], [0.747, 11.164, 12.69], [9.326, 1.792, 5.602], [11.037, 4.04, 3.018], [2.326, 5.004, 4.974], [5.407, 9.036, 8.13], [11.492, 0.208, 11.061], [12.779, 10.391, 4.305], [6.55, 8.951, 3.735], [9.996, 4.617, 0.965], [11.11, 5.183, 7.309], [1.619, 9.852, 9.126], [2.469, 13.296, 5.782], [9.88, 7.65, 4.616], [7.348, 2.959, 2.775], [7.781, 2.61, 8.776], [6.962, 12.726, 3.341], [0.582, 6.22, 9.546], [0.604, 0.739, 2.669], [3.255, 0.447, 12.716], [7.725, 10.159, 11.677], [9.306, 11.495, 5.492], [7.962, 13.46, 1.272], [0.972, 3.77, 6.415], [12.31, 10.647, 8.078], [5.351, 1.86, 5.788], [12.363, 7.187, 1.784], [4.552, 5.075, 8.234], [12.255, 0.382, 6.526], [7.707, 6.309, 9.566], [10.999, 6.442, 11.652], [9.654, 10.244, 1.954], [10.087, 0.252, 2.0], [10.654, 12.561, 12.75], [8.032, 8.539, 1.978]], "Te": [[3.6, 11.06, 6.156], [10.276, 10.31, 11.65], [0.68, 13.439, 7.612], [7.092, 12.449, 7.995], [0.333, 13.592, 11.422], [4.306, 6.603, 1.048], [13.318, 10.725, 1.694], [10.481, 8.937, 8.494], [0.434, 9.074, 11.237]]}}, "run_times": ["a learned potential's quench at 0.5 K/ps in LAMMPS, 4 melts to a run, 4 runs (399 to 401 atoms): 5,923 to 7,379 s each on 4 vCPUs (AMD EPYC).", "a learned potential's quench of 6 small cells in LAMMPS (79 atoms): 308 s on 4 vCPUs (AMD EPYC).", "r²SCAN-D3 relaxation, 6 runs (79 atoms): 323 to 891 s each on 16 vCPUs (AMD EPYC).", "r²SCAN-D3 single point, 6 runs (79 atoms): 10 to 37 s each on 16 vCPUs (AMD EPYC, Intel Xeon).", "HSE06 single point, 6 runs (79 atoms): 30 to 80 s each on 16 vCPUs (AMD EPYC, Intel Xeon)."]}